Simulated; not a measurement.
{"material": "P2/c ScTaO₄(010) on Ibam SiSe₂(110)", "family": "junctions of semiconductors and insulators", "design": {"substrate": "SiSe2", "film": "ScTaO4", "fit": 1}, "method": "One abrupt interface between two stoichiometric slabs in vacuum, at 0 K, with the film strained to the substrate. Indices are on the axes of each space group's standard setting. Each crystal was relaxed beforehand in r²SCAN+rVV10 in VASP. The learned potential PET-MAD ranked its faces and endings, and with D3 chose the arrangement, and but for magnetic metals and some other magnets set the film's thinning and inner displacements and each slab's far face, which DFT holds as they are. r²SCAN+rVV10 in our DFT code (PAW, 480 eV, dipole correction) relaxed up to 6 Å on each side of the interface, and the same atoms of each slab alone, for up to three pairs of endings. The values are those of the pair with the highest work of separation less the cost of its two cuts, which is the potential's less what the bare slabs gain in DFT. Band edges are those of the unstrained bulk crystals in HSE06, plus any spin–orbit shift from r²SCAN in VASP, lined up by the atoms' potentials in each slab's middle, and followed to the interface along any field there.", "check_against_measurements": {"summary": "The valence offsets were compared with published measurements on 103 pairs, whatever face was measured, and the conduction offsets on 40, many of them derived from measured gaps. They were 0.91 and 0.93 eV off (root mean square). Half of the valence offsets were within 0.38 eV, but 19 missed by over 1 eV, and the worst by 3.9 eV. Sorted afterwards, those with a face that is said to be made neutral by a partly filled plane, or with a warning of a field, did no better than predicting no change, and those with a gap of over 6 eV were about 1.2 eV off. The work and the dipole are unchecked. About a fifth of the library was added after this comparison: most of its magnets, ordered alloys and semimetals, every crystal of over 24 atoms, and those with Pr, Nd or a noble gas.", "properties": {"valence offset": {"bar": "missed, with a mean error in a change of 0.92 eV, against a bar of 0.35 and 1.76 for predicting no change", "least_change_taken_as_resolved": "0.95 eV"}, "conduction offset": {"bar": "missed, with a mean error in a change of 0.70 eV, against a bar of 0.35 and 1.42 for predicting no change", "least_change_taken_as_resolved": "0.95 eV"}}}, "known_limit": "Our DFT code often warns that a k-mesh, which is shifted off Γ, lacks the crystal's symmetry. For 107 bulk crystals with that warning, the HSE06 gaps were within 0.1 eV of VASP's. Its effect on the slabs is untested.", "warnings": ["Nothing tests how far the two crystals would react in time, or whether this interface could be grown. Other faces, endings or oxygen contents can give very different values."], "substrate": {"formula": "SiSe2", "space_group": "Ibam", "lattice_lengths_A": [6.008, 9.642, 5.851], "face": "(110)", "cells_in_the_ending": 1, "outer_planes_before_relaxing": "Se, Se at 1.3 Å, Si₂ at 1.7 Å, Se at 2.2 Å", "on_the_relaxed_bare_face": "each element's outermost atom lies at a depth of 0.0 Å for Se and 1.7 Å for Si", "hse06_gap_eV": 2.66, "r2scan_rvv10_gap_without_spin_orbit_coupling_eV": 2.04, "spin_orbit_coupling_included": true, "bare_ionisation_energy_eV": 6.19, "bare_electron_affinity_eV": 3.53}, "film": {"formula": "ScTaO4", "space_group": "P2/c", "lattice_lengths_A": [4.803, 5.675, 5.108], "face": "(010)", "cells_in_the_ending": 1, "outer_planes_before_relaxing": "O₂, Sc at 0.4 Å, Ta at 1.2 Å, O₂ at 1.6 Å", "on_the_relaxed_bare_face": "each element's outermost atom lies at a depth of 0.0 Å for O, 0.8 Å for Sc and 1.1 Å for Ta", "note": "The lattice lengths are the unstrained crystal's, and the bare levels the strained film's.", "hse06_gap_eV": 5.79, "r2scan_rvv10_gap_without_spin_orbit_coupling_eV": 4.66, "spin_orbit_coupling_included": true, "bare_ionisation_energy_eV": 8.71, "bare_electron_affinity_eV": 2.92}, "fit": "4 cells of ScTaO₄(010) on 3 of SiSe₂(110), with [201] along [1-13], in 99.7 Å² and 264 atoms; the film is strained by +4.8% and −3.0% in the plane and −1.0% along its normal", "values": {"valence_offset_eV": -1.85, "conduction_offset_eV": 1.29, "work_of_separation_J_per_m2": 0.21, "shortest_distance_across_A": 2.87, "interface_dipole_eV": 0.68, "alignment": "straddling (type I), with the lower conduction edge in SiSe₂ and the higher valence edge in SiSe₂"}, "standard_errors": {}, "definitions": {"valence_offset_eV": "The film's valence edge less the substrate's.", "conduction_offset_eV": "The film's conduction edge less the substrate's.", "work_of_separation_J_per_m2": "The energy to part the interface into two relaxed slabs, with the film still strained.", "shortest_distance_across_A": "The shortest distance between an atom of the substrate and one of the film.", "interface_dipole_eV": "How far joining raises the film's levels against the substrate's, from where a common vacuum level puts them."}, "search": ["the learned potential PET-MAD, with D3's dispersion, relaxed 32 placings, and has a work of separation of 0.23 J/m² for this one", "SiSe₂ ends, before relaxing and in one cell of its face, in Se, Se at 1.3 Å, Si₂ at 1.7 Å, Se at 2.2 Å", "ScTaO₄ ends, before relaxing and in one cell of its face, in O₂, Sc at 0.4 Å, Ta at 1.2 Å, O₂ at 1.6 Å"], "other_endings": [], "bonding": "shortest distance across 2.87 Å (O–Se, the film's atom first); contacts within 1.17 times their covalent radii and 0.7 Å of both atoms' shortest: Sc–Se 2.0 per nm² at 2.96–2.98 Å", "structure": {"cell_A": [[-8.776, -5.68, 0.0], [8.776, -5.68, 0.0], [0.0, 0.0, 56.0]], "symbols": "Se Se Si Si Se Se Se Se Si Si Se Se Se Se Si Si Se Se Se Se Si Si Se Se Se Se Si Si Se Se Se Se Si Si Se Se Se Se Si Si Se Se Se Se Si Si Se Se Se Se Si Si Se Se Se Se Si Si Se Se Se Se Si Si Se Se Se Se Si Si Se Se O O Sc Ta O O O O Ta Sc O O O O Sc Ta O O O O Ta Sc O O O O Sc Ta O O O O Ta Sc O O O O Sc Ta O O O O Ta Sc O O O O Sc Ta O O O O Ta Sc O O O O Sc Ta O O O O Ta Sc O O O O Sc Ta O O O O Ta Sc O O O O Sc Ta O O O O Ta Sc O O O O Sc Ta O O O O Ta Sc O O O O Sc Ta O O O O Ta Sc O O O O Sc Ta O O O O Ta Sc O O O O Sc Ta O O O O Ta Sc O O O O Sc Ta O O O O Ta Sc O O O O Sc Ta O O O O Ta Sc O O O O Sc Ta O O O O Ta Sc O O O O Sc Ta O O O O Ta Sc O O", "substrate_atoms": 72, "positions_from_the_learned_potential_A": [[-2.94, -2.11, 6.91], [-0.02, -0.12, 8.25], [4.37, -7.51, 8.63], [-1.48, -1.83, 8.63], [-0.02, -3.54, 8.99], [5.83, -7.23, 10.36], [-2.93, -5.34, 12.03], [0.0, -3.31, 13.3], [1.46, -5.01, 13.75], [-1.46, -5.01, 13.75], [5.85, -6.7, 14.21], [-2.93, -4.67, 15.47], [0.0, -2.84, 17.13], [5.85, -6.49, 18.39], [-1.46, -2.5, 18.85], [4.39, -8.18, 18.85], [-2.93, -4.2, 19.31], [0.0, -2.17, 20.57], [6.03, -5.91, 22.47], [-2.87, -4.03, 23.34], [-1.43, -5.74, 23.76], [1.48, -5.76, 23.9], [0.01, -1.63, 24.79], [-0.05, -5.42, 25.54], [2.91, -2.11, 6.91], [-2.94, -5.8, 8.25], [1.44, -1.83, 8.63], [-4.41, -7.51, 8.63], [-2.95, -9.22, 8.99], [-5.87, -7.23, 10.36], [2.93, -5.34, 12.03], [-2.93, -8.99, 13.3], [7.31, -5.01, 13.75], [4.39, -5.01, 13.75], [-5.85, -6.7, 14.21], [2.93, -4.67, 15.47], [-2.93, -8.52, 17.13], [-5.85, -6.49, 18.39], [-4.39, -8.18, 18.85], [1.46, -2.5, 18.85], [2.93, -4.2, 19.31], [-2.93, -7.85, 20.57], [-6.03, -5.96, 22.37], [2.88, -4.0, 23.52], [4.37, -5.64, 24.02], [7.36, -5.6, 24.31], [-2.88, -7.45, 24.17], [5.7, -5.14, 25.8], [-0.02, -7.79, 6.91], [2.91, -5.8, 8.25], [-1.48, -7.51, 8.63], [1.44, -7.51, 8.63], [2.9, -9.22, 8.99], [-0.02, -7.23, 10.36], [0.0, -11.02, 12.03], [2.93, -8.99, 13.3], [-4.39, -5.01, 13.75], [-7.31, -5.01, 13.75], [-0.0, -6.7, 14.21], [0.0, -10.35, 15.47], [2.93, -8.52, 17.13], [-0.0, -6.49, 18.39], [1.46, -8.18, 18.85], [-1.46, -8.18, 18.85], [0.0, -9.88, 19.31], [2.93, -7.85, 20.57], [0.1, -6.11, 22.11], [0.07, -9.57, 24.08], [-7.29, -5.66, 24.26], [-4.31, -5.71, 23.84], [2.98, -7.4, 24.41], [-5.56, -5.42, 25.72], [3.07, -8.71, 49.09], [-2.83, -2.12, 49.09], [3.41, -4.71, 48.3], [4.51, -8.26, 48.01], [0.88, -7.18, 47.46], [3.76, -6.49, 47.46], [-2.82, -2.2, 46.35], [3.09, -8.63, 46.35], [2.33, -6.83, 45.92], [5.62, -6.13, 45.17], [3.59, -6.15, 44.71], [1.06, -7.52, 44.71], [3.27, -8.96, 43.5], [5.77, -7.55, 43.5], [3.42, -4.71, 43.12], [4.52, -8.26, 42.27], [0.98, -7.21, 41.93], [3.67, -6.47, 41.92], [-2.91, -2.21, 40.72], [3.18, -8.63, 40.71], [2.33, -6.84, 40.36], [5.62, -6.13, 39.52], [3.58, -6.13, 39.14], [1.08, -7.54, 39.14], [3.27, -8.96, 37.88], [5.77, -7.55, 37.88], [3.42, -4.71, 37.5], [4.52, -8.26, 36.66], [0.98, -7.21, 36.31], [3.67, -6.47, 36.31], [-2.91, -2.21, 35.1], [3.18, -8.63, 35.09], [2.33, -6.84, 34.74], [5.62, -6.13, 33.9], [3.58, -6.13, 33.52], [1.08, -7.54, 33.52], [3.26, -8.95, 32.29], [5.79, -7.57, 32.29], [3.42, -4.71, 31.85], [4.53, -8.26, 31.09], [0.9, -7.23, 30.68], [3.73, -6.48, 30.67], [-2.82, -2.2, 29.53], [3.12, -8.64, 29.52], [2.31, -6.88, 29.02], [5.6, -6.12, 28.6], [3.71, -6.39, 27.91], [0.89, -7.36, 27.94], [-1.32, -5.87, 49.09], [1.56, -4.96, 49.09], [-0.98, -1.87, 48.3], [0.12, -5.42, 48.01], [-3.5, -4.34, 47.46], [-0.63, -3.65, 47.46], [1.57, -5.04, 46.35], [-1.3, -5.79, 46.35], [-2.06, -3.99, 45.92], [1.23, -3.29, 45.17], [-0.8, -3.31, 44.71], [-3.33, -4.68, 44.71], [-1.12, -6.12, 43.5], [1.38, -4.71, 43.5], [-0.97, -1.87, 43.12], [0.13, -5.42, 42.27], [-3.4, -4.37, 41.93], [-0.71, -3.63, 41.92], [1.48, -5.05, 40.72], [-1.21, -5.79, 40.71], [-2.06, -4.0, 40.36], [1.23, -3.29, 39.52], [-0.81, -3.29, 39.14], [-3.31, -4.7, 39.14], [-1.12, -6.12, 37.88], [1.38, -4.71, 37.88], [-0.97, -1.87, 37.5], [0.13, -5.42, 36.66], [-3.4, -4.37, 36.31], [-0.71, -3.63, 36.31], [1.48, -5.05, 35.1], [-1.21, -5.79, 35.09], [-2.06, -4.0, 34.74], [1.23, -3.29, 33.9], [-0.81, -3.29, 33.52], [-3.31, -4.7, 33.52], [-1.13, -6.11, 32.3], [1.4, -4.73, 32.3], [-0.96, -1.86, 31.87], [0.14, -5.42, 31.1], [-3.45, -4.36, 30.66], [-0.62, -3.62, 30.69], [1.56, -5.1, 29.55], [-1.28, -5.75, 29.54], [-2.02, -3.96, 29.02], [1.29, -3.28, 28.74], [-0.58, -3.48, 27.96], [-3.41, -4.45, 27.9], [5.26, -4.45, 49.09], [-0.63, -9.22, 49.09], [-3.17, -6.13, 48.3], [-2.07, -9.68, 48.01], [3.08, -2.92, 47.46], [-2.82, -7.91, 47.46], [-0.63, -9.3, 46.35], [5.29, -4.37, 46.35], [-4.26, -8.25, 45.92], [-0.96, -7.55, 45.17], [-2.99, -7.57, 44.71], [3.26, -3.26, 44.71], [5.47, -4.7, 43.5], [-0.81, -8.97, 43.5], [-3.16, -6.13, 43.12], [-2.06, -9.68, 42.27], [3.18, -2.95, 41.93], [-2.91, -7.89, 41.92], [-0.71, -9.31, 40.72], [5.38, -4.37, 40.71], [-4.25, -8.26, 40.36], [-0.96, -7.55, 39.52], [-3.0, -7.55, 39.14], [3.27, -3.28, 39.14], [5.47, -4.7, 37.88], [-0.81, -8.97, 37.88], [-3.16, -6.13, 37.5], [-2.06, -9.68, 36.66], [3.18, -2.95, 36.31], [-2.91, -7.89, 36.31], [-0.71, -9.31, 35.1], [5.38, -4.37, 35.09], [-4.25, -8.26, 34.74], [-0.96, -7.55, 33.9], [-3.0, -7.55, 33.52], [3.27, -3.28, 33.52], [5.44, -4.69, 32.29], [-0.81, -8.99, 32.3], [-3.15, -6.12, 31.85], [-2.07, -9.68, 31.1], [3.07, -2.95, 30.63], [-2.85, -7.88, 30.65], [-0.66, -9.32, 29.55], [5.29, -4.35, 29.52], [-4.25, -8.25, 29.0], [-0.97, -7.54, 28.7], [-2.82, -7.78, 27.9], [3.1, -3.05, 27.89], [0.87, -1.61, 49.09], [-5.02, -6.38, 49.09], [1.22, -8.97, 48.3], [-6.46, -6.84, 48.01], [7.47, -5.76, 47.46], [-7.21, -5.07, 47.46], [-5.02, -6.46, 46.35], [0.9, -1.53, 46.35], [0.13, -11.09, 45.92], [-5.35, -4.71, 45.17], [1.4, -10.41, 44.71], [7.64, -6.1, 44.71], [1.08, -1.86, 43.5], [-5.2, -6.13, 43.5], [1.23, -8.97, 43.12], [-6.45, -6.84, 42.27], [7.57, -5.79, 41.93], [-7.3, -5.05, 41.92], [-5.1, -6.47, 40.72], [0.99, -1.53, 40.71], [0.13, -11.1, 40.36], [-5.35, -4.71, 39.52], [1.38, -10.39, 39.14], [7.66, -6.12, 39.14], [1.08, -1.86, 37.88], [-5.2, -6.13, 37.88], [1.23, -8.97, 37.5], [-6.45, -6.84, 36.66], [7.57, -5.79, 36.31], [-7.3, -5.05, 36.31], [-5.1, -6.47, 35.1], [0.99, -1.53, 35.09], [0.13, -11.1, 34.74], [-5.35, -4.71, 33.9], [1.38, -10.39, 33.52], [7.66, -6.12, 33.52], [1.08, -1.84, 32.3], [-5.17, -6.15, 32.29], [1.23, -8.97, 31.87], [-6.45, -6.83, 31.1], [7.51, -5.78, 30.71], [-7.25, -5.05, 30.71], [-5.02, -6.48, 29.52], [0.91, -1.49, 29.56], [0.14, -11.09, 29.06], [-5.3, -4.72, 28.6], [-7.24, -4.9, 27.97], [7.52, -5.92, 27.95]], "relaxed_positions_A": [[-2.94, -2.11, 6.91], [-0.02, -0.12, 8.25], [4.37, -7.51, 8.63], [-1.48, -1.83, 8.63], [-0.02, -3.54, 8.99], [5.83, -7.23, 10.36], [-2.93, -5.34, 12.03], [0.0, -3.31, 13.3], [1.46, -5.01, 13.75], [-1.46, -5.01, 13.75], [5.85, -6.7, 14.21], [-2.93, -4.67, 15.47], [0.0, -2.84, 17.13], [5.85, -6.49, 18.39], [-1.46, -2.5, 18.85], [4.39, -8.18, 18.85], [-2.93, -4.2, 19.31], [0.0, -2.17, 20.57], [6.02, -5.92, 22.44], [-2.87, -4.02, 23.35], [-1.42, -5.73, 23.77], [1.48, -5.76, 23.88], [0.01, -1.64, 24.73], [-0.03, -5.41, 25.54], [2.91, -2.11, 6.91], [-2.94, -5.8, 8.25], [1.44, -1.83, 8.63], [-4.41, -7.51, 8.63], [-2.95, -9.22, 8.99], [-5.87, -7.23, 10.36], [2.93, -5.34, 12.03], [-2.93, -8.99, 13.3], [7.31, -5.01, 13.75], [4.39, -5.01, 13.75], [-5.85, -6.7, 14.21], [2.93, -4.67, 15.47], [-2.93, -8.52, 17.13], [-5.85, -6.49, 18.39], [-4.39, -8.18, 18.85], [1.46, -2.5, 18.85], [2.93, -4.2, 19.31], [-2.93, -7.85, 20.57], [-6.0, -5.97, 22.34], [2.89, -4.0, 23.5], [4.38, -5.64, 24.0], [7.36, -5.6, 24.28], [-2.87, -7.44, 24.2], [5.71, -5.14, 25.79], [-0.02, -7.79, 6.91], [2.91, -5.8, 8.25], [-1.48, -7.51, 8.63], [1.44, -7.51, 8.63], [2.9, -9.22, 8.99], [-0.02, -7.23, 10.36], [0.0, -11.02, 12.03], [2.93, -8.99, 13.3], [-4.39, -5.01, 13.75], [-7.31, -5.01, 13.75], [0.0, -6.7, 14.21], [0.0, -10.35, 15.47], [2.93, -8.52, 17.13], [0.0, -6.49, 18.39], [1.46, -8.18, 18.85], [-1.46, -8.18, 18.85], [0.0, -9.88, 19.31], [2.93, -7.85, 20.57], [0.09, -6.09, 22.1], [0.07, -9.57, 24.03], [-7.28, -5.66, 24.22], [-4.31, -5.72, 23.85], [2.99, -7.4, 24.39], [-5.57, -5.44, 25.71], [3.07, -8.71, 49.09], [-2.83, -2.12, 49.09], [3.41, -4.71, 48.31], [4.51, -8.26, 48.01], [0.88, -7.18, 47.46], [3.76, -6.49, 47.46], [-2.82, -2.2, 46.36], [3.09, -8.63, 46.35], [2.33, -6.83, 45.92], [5.62, -6.13, 45.17], [3.59, -6.15, 44.72], [1.06, -7.52, 44.72], [3.27, -8.96, 43.5], [5.77, -7.55, 43.51], [3.42, -4.7, 43.12], [4.52, -8.26, 42.28], [0.98, -7.21, 41.93], [3.67, -6.47, 41.93], [-2.91, -2.2, 40.72], [3.18, -8.63, 40.71], [2.33, -6.83, 40.37], [5.62, -6.13, 39.52], [3.58, -6.13, 39.14], [1.08, -7.54, 39.14], [3.27, -8.96, 37.88], [5.77, -7.55, 37.89], [3.42, -4.7, 37.5], [4.52, -8.26, 36.66], [0.98, -7.21, 36.31], [3.67, -6.47, 36.31], [-2.91, -2.2, 35.1], [3.18, -8.63, 35.09], [2.33, -6.83, 34.75], [5.62, -6.13, 33.9], [3.58, -6.13, 33.52], [1.08, -7.54, 33.52], [3.26, -8.95, 32.29], [5.79, -7.56, 32.29], [3.42, -4.71, 31.85], [4.53, -8.26, 31.09], [0.89, -7.23, 30.69], [3.71, -6.48, 30.68], [-2.84, -2.2, 29.53], [3.12, -8.64, 29.53], [2.31, -6.88, 29.03], [5.6, -6.12, 28.58], [3.7, -6.39, 27.92], [0.89, -7.36, 27.95], [-1.32, -5.87, 49.09], [1.56, -4.96, 49.09], [-0.98, -1.87, 48.31], [0.12, -5.42, 48.01], [-3.5, -4.34, 47.46], [-0.63, -3.65, 47.46], [1.57, -5.04, 46.36], [-1.3, -5.79, 46.35], [-2.06, -3.99, 45.92], [1.23, -3.29, 45.17], [-0.8, -3.31, 44.72], [-3.33, -4.68, 44.72], [-1.12, -6.12, 43.5], [1.38, -4.71, 43.51], [-0.97, -1.86, 43.12], [0.13, -5.42, 42.28], [-3.4, -4.37, 41.93], [-0.71, -3.63, 41.93], [1.48, -5.04, 40.72], [-1.21, -5.79, 40.71], [-2.06, -3.99, 40.37], [1.23, -3.29, 39.52], [-0.81, -3.29, 39.14], [-3.31, -4.7, 39.14], [-1.12, -6.12, 37.88], [1.38, -4.71, 37.89], [-0.97, -1.86, 37.5], [0.13, -5.42, 36.66], [-3.4, -4.37, 36.31], [-0.71, -3.63, 36.31], [1.48, -5.04, 35.1], [-1.21, -5.79, 35.09], [-2.06, -3.99, 34.75], [1.23, -3.29, 33.9], [-0.81, -3.29, 33.52], [-3.31, -4.7, 33.52], [-1.13, -6.11, 32.3], [1.4, -4.73, 32.3], [-0.96, -1.86, 31.87], [0.14, -5.42, 31.09], [-3.44, -4.36, 30.67], [-0.62, -3.61, 30.69], [1.55, -5.1, 29.55], [-1.28, -5.75, 29.54], [-2.03, -3.96, 29.03], [1.28, -3.28, 28.73], [-0.59, -3.48, 27.97], [-3.41, -4.44, 27.9], [5.26, -4.45, 49.09], [-0.63, -9.22, 49.09], [-3.17, -6.13, 48.31], [-2.07, -9.68, 48.01], [3.08, -2.92, 47.46], [-2.82, -7.91, 47.46], [-0.63, -9.3, 46.36], [5.29, -4.37, 46.35], [-4.26, -8.25, 45.92], [-0.96, -7.55, 45.17], [-2.99, -7.57, 44.72], [3.26, -3.26, 44.72], [5.47, -4.7, 43.5], [-0.81, -8.97, 43.51], [-3.16, -6.12, 43.12], [-2.06, -9.68, 42.28], [3.18, -2.95, 41.93], [-2.91, -7.89, 41.93], [-0.71, -9.3, 40.72], [5.38, -4.37, 40.71], [-4.25, -8.25, 40.37], [-0.96, -7.55, 39.52], [-3.0, -7.55, 39.14], [3.27, -3.28, 39.14], [5.47, -4.7, 37.88], [-0.81, -8.97, 37.89], [-3.16, -6.12, 37.5], [-2.06, -9.68, 36.66], [3.18, -2.95, 36.31], [-2.91, -7.89, 36.31], [-0.71, -9.3, 35.1], [5.38, -4.37, 35.09], [-4.25, -8.25, 34.75], [-0.96, -7.55, 33.9], [-3.0, -7.55, 33.52], [3.27, -3.28, 33.52], [5.44, -4.69, 32.29], [-0.81, -8.98, 32.3], [-3.15, -6.12, 31.85], [-2.07, -9.68, 31.1], [3.08, -2.95, 30.64], [-2.85, -7.88, 30.66], [-0.67, -9.32, 29.55], [5.29, -4.36, 29.52], [-4.25, -8.25, 29.0], [-0.98, -7.54, 28.69], [-2.83, -7.78, 27.91], [3.11, -3.05, 27.9], [0.87, -1.61, 49.09], [-5.02, -6.38, 49.09], [1.22, -8.97, 48.31], [-6.46, -6.84, 48.01], [7.47, -5.76, 47.46], [-7.21, -5.07, 47.46], [-5.02, -6.46, 46.36], [0.9, -1.53, 46.35], [0.13, -11.09, 45.92], [-5.35, -4.71, 45.17], [1.4, -10.41, 44.72], [7.64, -6.1, 44.72], [1.08, -1.86, 43.5], [-5.2, -6.13, 43.51], [1.23, -8.96, 43.12], [-6.45, -6.84, 42.28], [7.57, -5.79, 41.93], [-7.3, -5.05, 41.93], [-5.1, -6.46, 40.72], [0.99, -1.53, 40.71], [0.13, -11.09, 40.37], [-5.35, -4.71, 39.52], [1.38, -10.39, 39.14], [7.66, -6.12, 39.14], [1.08, -1.86, 37.88], [-5.2, -6.13, 37.89], [1.23, -8.96, 37.5], [-6.45, -6.84, 36.66], [7.57, -5.79, 36.31], [-7.3, -5.05, 36.31], [-5.1, -6.46, 35.1], [0.99, -1.53, 35.09], [0.13, -11.09, 34.75], [-5.35, -4.71, 33.9], [1.38, -10.39, 33.52], [7.66, -6.12, 33.52], [1.08, -1.85, 32.31], [-5.17, -6.15, 32.29], [1.23, -8.97, 31.88], [-6.45, -6.82, 31.1], [7.51, -5.78, 30.72], [-7.25, -5.05, 30.73], [-5.03, -6.48, 29.52], [0.92, -1.49, 29.56], [0.13, -11.09, 29.07], [-5.31, -4.71, 28.59], [-7.24, -4.89, 27.98], [7.53, -5.92, 27.96]], "largest_force_eV_per_A": 0.054}, "run_times": ["structure search with the learned potential PET-MAD and D3 (264 atoms): 552 s on 16 vCPUs (AMD EPYC).", "r²SCAN+rVV10 potentials and edges of a bulk crystal in our DFT code, 2 runs (6 to 12 atoms): 5 to 6 s each on 16 vCPUs (AMD EPYC).", "HSE06 band edges of a bulk crystal in our DFT code, 2 runs (6 to 12 atoms): 11 s each on 16 vCPUs (AMD EPYC).", "r²SCAN+rVV10 relaxation of a slab in our DFT code, 3 runs (72 to 264 atoms): 58 to 358 s each on 16 vCPUs (AMD EPYC).", "r²SCAN+rVV10 single point of a slab in our DFT code, 3 runs (72 to 264 atoms): 49 to 496 s each on 16 vCPUs (AMD EPYC, Intel Xeon)."]}